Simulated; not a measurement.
{"subject": "a clean grain boundary", "material": "NiAl (CsCl type)", "boundary": "Σ5 (310)[001] symmetric tilt boundary", "method": "Plane-wave PAW DFT in our DFT code, at 0 K, without vibrations or spin–orbit coupling. The cell is a periodic bicrystal of 56 atoms, with two equivalent boundaries about 13 Å apart. r²SCAN relaxed its atoms (to 0.01 eV/Å, from a shaken start in place of the program's test for saddles) and its third vector, with the other two held at r²SCAN's bulk lattice. The boundary's energy is the bicrystal's excess over the perfect crystal, on the same k-points in the plane. The work of separation is the energy to part one boundary into two faces in the same repeat, so it has no plastic work and no larger reconstruction. The faces are as the cut leaves them, and may keep part of the boundary. r²SCAN relaxed the faces on a coarser mesh, and their energy is on the bicrystal's. The values in PBEsol and RPBE are single points on r²SCAN's structures, scaled evenly to each method's own bulk volume. The bicrystal's mesh has 128 k-points, a Gaussian smearing of 0.15 eV is extrapolated to none, and the smooth cutoff's middle is 480 eV in r²SCAN, 450 eV in PBEsol and 450 eV in RPBE. The search for lower electronic states was on for these energies.", "search": "Potentials only proposed the structures. 664 trials, many with annealing, varied the grains' slide and the boundary's number of atoms, in repeats of up to 3 coincidence cells, at the crystal's own composition. Most ran on the learned potential NEP89, and the learned potential PET-MAD ranked the best. The first two searches, which were independent, ended on the same energy. r²SCAN relaxed 4 candidates, and this is the lowest that ended soundly, or the simplest within 0.003 J/m² plus 0.7% of it. The cut is the weakest that the potential found among 35 flat and wavy ones, with the two weakest compared in r²SCAN.", "lab_check": "Our energies of conducting compounds' boundaries have no lab check, as we found no usable measurement.", "our_tests": "These are of samples from all our crystals. Of 62 boundaries searched again, about three times as long and from other seeds, 4 fell by 3 to 5% in energy and no other by over 1%. In 30, grains 1.7 times as thick changed the energy by 1.3% on average (at most 6.5%), and the excess volume by 0.03 Å (10% of its mean). Relaxing 13 again, with no symmetry and the program's own tolerances and test for saddles, left 12 within 0.5%, while one grain of the other transformed. On six, VASP's r²SCAN was within 3% of our DFT code's in the work of separation, and in the energy within 4%, or 0.003 J/m² for a twin of 0.02.", "doubts": ["Its work of separation is an upper bound, as a larger repeat or a further search may find a weaker cut."], "geometry": {"relation": "The upper grain is the lower one turned by 180° about the boundary's normal.", "disorientation_deg": 36.9, "lower_grain's_directions": {"x": "[001]", "y": "[1-30]"}, "r²SCAN_lattice_constants_A": [2.864, 2.864, 2.864], "in_series": ["symmetric tilt about [001], at 36.9° (the tilt angle, which is 0° on (100))", "the misorientation of the (310) twin, on other planes through [001], at 0.0° (the plane's inclination to (310))"]}, "boundary_energy_J_m2": {"r²SCAN": 1.22, "PBEsol": 1.16, "RPBE": 1.009}, "work_of_separation_J_m2": {"r²SCAN": 3.52, "PBEsol": 3.66, "RPBE": 2.84}, "agreement": "The methods agree on the sign of the boundary's energy, and span 17% of r²SCAN's value. The methods agree on the sign of the work of separation, and span 23% of r²SCAN's value.", "r²SCAN_form": {"about": "A bond joins unlike atoms within 3.1 Å, so any between like atoms go uncounted. An atom is disturbed if its nearest shells, of twelve or more atoms, lie, as a root mean square, over a tenth of the shortest bond from their places in either grain. A hole's radius is the distance from its middle to the nearest nucleus. Counts are for one boundary.", "excess_volume_A3_per_A2": 0.39, "repeat_in_coincidence_cells": 1, "repeat's_area_A2": 25.9, "the_boundary's_plane_is": "a mirror", "disturbed_atoms_per_nm2": 38.6, "net_bonds_missing_per_nm2": 15.4, "bonds_cut_in_separation_per_nm2": 46.3, "shortest_distances_A": {"bicrystal": {"Al–Al": 2.55, "Al–Ni": 2.41, "Ni–Ni": 2.36}, "bulk": {"Al–Al": 2.86, "Al–Ni": 2.48, "Ni–Ni": 2.86}}, "roomiest_hole's_radius_A": {"bicrystal": 2.18, "bulk": 1.6}}, "r²SCAN_sites": {"about": "The 7 most disturbed of the boundary's unlike sites, and then the bulk's.", "columns": ["element", "height_over_the_boundary_A", "in_each_repeat", "bonds", "shortest_bond_A", "mean_bond_A", "voronoi_volume_A3"], "rows": [["Al", 0.0, 1, 8, 2.59, 2.59, 13.8], ["Ni", 0.0, 1, 8, 2.55, 2.56, 13.4], ["Al", 1.27, 2, 6, 2.41, 2.48, 12.9], ["Ni", 1.18, 2, 6, 2.41, 2.48, 12.6], ["Ni", 2.01, 2, 8, 2.45, 2.51, 12.3], ["Al", 1.85, 2, 8, 2.44, 2.51, 12.5], ["Ni", 2.97, 2, 8, 2.41, 2.47, 11.7], ["Ni", "bulk", null, 8, 2.48, 2.48, 11.7], ["Al", "bulk", null, 8, 2.48, 2.48, 11.7]]}, "r²SCAN_other_forms": [{"repeat_in_coincidence_cells": 1, "boundary_energy_J_m2": 1.383, "excess_volume_A3_per_A2": 0.35}, {"repeat_in_coincidence_cells": 1, "boundary_energy_J_m2": 1.389, "excess_volume_A3_per_A2": 0.39}], "r²SCAN_structure": {"about": "The relaxed bicrystal, in Cartesian Å. One boundary lies at z = 13.07, and the other at about 0.", "cell": [[2.864, 0.0, 0.0], [0.0, 9.056, 0.0], [0.0, 0.0, 26.144]], "atoms": ["Al 1.43 5.39 0.00", "Ni 0.00 1.01 0.00", "Ni 0.00 7.20 1.18", "Al 1.43 2.71 1.27", "Al 1.43 0.00 1.85", "Ni 0.00 4.57 2.01", "Al 1.43 6.34 2.91", "Ni 0.00 1.77 2.97", "Ni 0.00 8.17 3.73", "Al 1.43 3.62 3.85", "Ni 0.00 5.44 4.73", "Al 1.43 0.89 4.74", "Al 1.43 7.27 5.59", "Ni 0.00 2.70 5.68", "Al 1.43 4.53 6.54", "Ni 0.00 0.00 6.54", "Ni 0.00 6.36 7.39", "Al 1.43 1.79 7.48", "Al 1.43 8.16 8.33", "Ni 0.00 3.62 8.34", "Al 1.43 5.44 9.22", "Ni 0.00 0.88 9.34", "Ni 0.00 7.29 10.10", "Al 1.43 2.71 10.16", "Ni 0.00 4.48 11.06", "Al 1.43 9.05 11.22", "Al 1.43 6.35 11.80", "Ni 0.00 1.86 11.89", "Al 1.43 3.66 13.07", "Ni 0.00 8.05 13.07", "Ni 0.00 1.86 14.25", "Al 1.43 6.35 14.35", "Al 1.43 9.05 14.92", "Ni 0.00 4.48 15.08", "Al 1.43 2.71 15.99", "Ni 0.00 7.29 16.04", "Ni 0.00 0.88 16.81", "Al 1.43 5.44 16.92", "Ni 0.00 3.62 17.80", "Al 1.43 8.16 17.81", "Al 1.43 1.79 18.66", "Ni 0.00 6.36 18.75", "Al 1.43 4.53 19.61", "Ni 0.00 0.00 19.61", "Ni 0.00 2.70 20.46", "Al 1.43 7.27 20.56", "Al 1.43 0.89 21.41", "Ni 0.00 5.44 21.42", "Al 1.43 3.62 22.29", "Ni 0.00 8.17 22.41", "Ni 0.00 1.77 23.18", "Al 1.43 6.34 23.23", "Ni 0.00 4.57 24.13", "Al 1.43 0.00 24.29", "Al 1.43 2.71 24.87", "Ni 0.00 7.20 24.96"]}, "notes_on_the_results": {"doubts": ["In r²SCAN the cleaved cell is spin-polarised."]}, "run_times": ["search for the boundary's low forms, on the learned potential NEP89 (in LAMMPS) and the learned potential PET-MAD, 2 runs: 417 to 420 s each on 16 vCPUs (AMD EPYC).", "r²SCAN relaxation of the bulk, in our DFT code (2 atoms): 13 s on 16 vCPUs (AMD EPYC).", "r²SCAN relaxation of one form of the boundary, with single points of it and of the perfect crystal, in our DFT code, 4 runs (52 to 112 atoms): 74 to 174 s each on 16 vCPUs (AMD EPYC).", "choice of the supercell (168 atoms): 1 s on 16 vCPUs (AMD EPYC).", "r²SCAN relaxation of the boundary's supercell, in our DFT code, 2 runs (168 atoms): 32 to 93 s each on 16 vCPUs (AMD EPYC).", "search for the weakest cut, on the learned potential PET-MAD (56 atoms): 49 s on 16 vCPUs (AMD EPYC).", "r²SCAN relaxation and single point of the cleaved cell, in our DFT code, 2 runs (56 atoms): 429 to 546 s each on 16 vCPUs (AMD EPYC).", "r²SCAN single points of the bicrystal and the perfect crystal, in our DFT code, 3 runs (52 to 60 atoms): 207 to 348 s each on 16 vCPUs (AMD EPYC).", "PBEsol relaxation of the bulk, in our DFT code (2 atoms): 12 s on 16 vCPUs (AMD EPYC).", "PBEsol single points of the bicrystal and the perfect crystal, in our DFT code (56 atoms): 83 s on 16 vCPUs (AMD EPYC).", "PBEsol single point of the cleaved cell, in our DFT code (56 atoms): 94 s on 16 vCPUs (AMD EPYC).", "RPBE relaxation of the bulk, in our DFT code (2 atoms): 17 s on 16 vCPUs (AMD EPYC).", "RPBE single points of the bicrystal and the perfect crystal, in our DFT code (56 atoms): 148 s on 16 vCPUs (AMD EPYC).", "RPBE single point of the cleaved cell, in our DFT code (56 atoms): 111 s on 16 vCPUs (AMD EPYC)."]}